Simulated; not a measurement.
{"material": "Pm-3m RbAu(110) on Pm-3m CsPbBr₃(110)", "family": "junctions of semiconductors and insulators", "design": {"substrate": "CsPbBr3 Pm-3m", "film": "RbAu", "fit": 1}, "method": "One abrupt interface between two stoichiometric slabs in vacuum, at 0 K, with the film strained to the substrate. Indices are on the axes of each space group's standard setting. Each crystal was relaxed beforehand in r²SCAN+rVV10 in VASP. The learned potential PET-MAD ranked its faces and endings, and with D3 chose the arrangement, and but for magnetic metals and some other magnets set the film's thinning and inner displacements and each slab's far face, which DFT holds as they are. r²SCAN+rVV10 in our DFT code (PAW, 480 eV, dipole correction) relaxed up to 6 Å on each side of the interface, and the same atoms of each slab alone, for up to three pairs of endings. The values are those of the pair with the highest work of separation less the cost of its two cuts, which is the potential's less what the bare slabs gain in DFT. Band edges are those of the unstrained bulk crystals in HSE06, plus any spin–orbit shift, lined up by the atoms' potentials in each slab's middle, and followed to the interface along any field there. The spin–orbit shifts of CsPbBr₃ are HSE06's own, on that build. They're how far the whole zone's edges move, against the mean potential, when the coupling is turned on. The spin–orbit shifts of RbAu are from r²SCAN in VASP.", "check_against_measurements": {"summary": "The valence offsets were compared with published measurements on 103 pairs, whatever face was measured, and the conduction offsets on 40, many of them derived from measured gaps. They were 0.91 and 0.93 eV off (root mean square). Half of the valence offsets were within 0.38 eV, but 19 missed by over 1 eV, and the worst by 3.9 eV. Sorted afterwards, those with a face that is said to be made neutral by a partly filled plane, or with a warning of a field, did no better than predicting no change, and those with a gap of over 6 eV were about 1.2 eV off. The work and the dipole are unchecked. About a fifth of the library was added after this comparison: most of its magnets, ordered alloys and semimetals, every crystal of over 24 atoms, and those with Pr, Nd or a noble gas.", "properties": {"valence offset": {"bar": "missed, with a mean error in a change of 0.92 eV, against a bar of 0.35 and 1.76 for predicting no change", "least_change_taken_as_resolved": "0.95 eV"}, "conduction offset": {"bar": "missed, with a mean error in a change of 0.70 eV, against a bar of 0.35 and 1.42 for predicting no change", "least_change_taken_as_resolved": "0.95 eV"}}}, "warnings": ["Nothing tests how far the two crystals would react in time, or whether this interface could be grown. Other faces, endings or oxygen contents can give very different values."], "caution": "Some of these results are doubtful; see the notes after them.", "substrate": {"formula": "CsPbBr3", "space_group": "Pm-3m", "lattice_lengths_A": [5.88, 5.88, 5.88], "face": "(110)", "cells_in_the_ending": 1, "outer_planes_before_relaxing": "Br, CsPbBr at 2.1 Å (the cut goes through a plane of Br₂, and leaves it partly filled, with Br)", "on_the_relaxed_bare_face": "each element's outermost atom lies at a depth of 0.0 Å for Br, 1.2 Å for Pb and 1.8 Å for Cs", "hse06_gap_eV": 0.8, "r2scan_rvv10_gap_without_spin_orbit_coupling_eV": 1.89, "spin_orbit_coupling_included": true, "bare_ionisation_energy_eV": 5.36, "bare_electron_affinity_eV": 4.57}, "film": {"formula": "RbAu", "space_group": "Pm-3m", "lattice_lengths_A": [4.047, 4.047, 4.047], "face": "(110)", "cells_in_the_ending": 1, "outer_planes_before_relaxing": "RbAu, RbAu at 2.9 Å", "on_the_relaxed_bare_face": "each element's outermost atom lies at a depth of 0.0 Å for Rb and 0.2 Å for Au", "note": "The lattice lengths are the unstrained crystal's, and the bare levels the strained film's.", "hse06_gap_eV": 0.18, "r2scan_rvv10_gap_without_spin_orbit_coupling_eV": 0.38, "spin_orbit_coupling_included": true, "bare_ionisation_energy_eV": 2.87, "bare_electron_affinity_eV": 2.69}, "fit": "2 cells of RbAu(110) on 1 of CsPbBr₃(110), with [1-10] along [001], in 48.9 Å² and 57 atoms; the film is strained by +2.8% and +2.8% in the plane and −1.3% along its normal", "values": {"valence_offset_eV": null, "conduction_offset_eV": null, "work_of_separation_J_per_m2": 0.66, "shortest_distance_across_A": 2.81, "interface_dipole_eV": null, "alignment": null}, "standard_errors": {}, "definitions": {"valence_offset_eV": "The film's valence edge less the substrate's.", "conduction_offset_eV": "The film's conduction edge less the substrate's.", "work_of_separation_J_per_m2": "The energy to part the interface into two relaxed slabs, with the film still strained.", "shortest_distance_across_A": "The shortest distance between an atom of the substrate and one of the film.", "interface_dipole_eV": "How far joining raises the film's levels against the substrate's, from where a common vacuum level puts them."}, "search": ["the learned potential PET-MAD, with D3's dispersion, relaxed 32 placings, and has a work of separation of 0.69 J/m² for this one", "CsPbBr₃ ends, before relaxing and in one cell of its face, in Br, CsPbBr at 2.1 Å (the cut goes through a plane of Br₂, and leaves it partly filled, with Br)", "RbAu ends, before relaxing and in one cell of its face, in RbAu, RbAu at 2.9 Å"], "other_endings": [], "bonding": "shortest distance across 2.81 Å (Au–Pb, the film's atom first); contacts within 1.17 times their covalent radii and 0.7 Å of both atoms' shortest: Au–Pb 2.0 per nm² at 2.81 Å, Rb–Br 14.3 per nm² at 3.34–3.87 Å, Rb–Cs 2.0 per nm² at 3.71 Å", "structure": {"cell_A": [[5.88, 0.0, 0.0], [0.0, 8.316, 0.0], [0.0, 0.0, 53.76]], "symbols": "Br Cs Pb Br Br Br Cs Pb Br Br Br Cs Pb Br Br Br Cs Pb Br Br Br Cs Pb Br Br Rb Au Rb Au Rb Au Rb Au Rb Au Rb Au Rb Au Rb Au Rb Au Rb Au Rb Au Rb Au Rb Au Rb Au Rb Au Rb Au", "substrate_atoms": 25, "positions_from_the_learned_potential_A": [[2.94, 7.05, 6.61], [5.88, 8.3, 8.4], [2.93, 4.54, 7.83], [5.88, 4.3, 8.22], [2.93, 1.88, 9.82], [2.94, 5.79, 10.37], [0.0, 4.16, 12.1], [2.94, 0.0, 12.1], [0.0, 0.0, 12.1], [2.94, 6.24, 14.18], [2.94, 2.08, 14.18], [0.0, 0.0, 16.26], [2.94, 4.16, 16.26], [0.0, 4.16, 16.26], [2.94, 2.08, 18.33], [2.94, 6.24, 18.33], [0.0, 4.16, 20.41], [2.94, 0.0, 20.41], [0.0, 0.0, 20.41], [2.93, 5.83, 22.1], [2.96, 1.3, 23.35], [5.76, 7.34, 23.7], [3.35, 3.8, 25.18], [0.33, 3.92, 24.55], [2.86, 6.61, 26.45], [1.89, 0.91, 47.15], [4.83, 2.99, 46.97], [4.83, 0.91, 44.27], [1.89, 2.99, 44.33], [1.89, 0.91, 41.49], [4.83, 2.99, 41.49], [4.83, 0.91, 38.66], [1.89, 2.99, 38.66], [1.89, 0.91, 35.84], [4.83, 2.99, 35.84], [4.83, 0.91, 33.02], [1.89, 2.99, 33.02], [2.21, 1.22, 30.33], [5.44, 3.19, 30.01], [1.17, 1.2, 26.44], [4.04, 2.54, 27.58], [1.89, 5.07, 47.15], [4.83, 7.15, 46.97], [4.83, 5.07, 44.27], [1.89, 7.15, 44.33], [1.89, 5.07, 41.49], [4.83, 7.15, 41.49], [4.83, 5.07, 38.66], [1.89, 7.15, 38.66], [1.89, 5.07, 35.84], [4.83, 7.15, 35.84], [4.83, 5.07, 33.02], [1.89, 7.15, 33.02], [2.82, 5.29, 29.96], [0.15, 6.99, 30.77], [5.8, 5.59, 27.6], [5.06, 0.51, 29.07]], "relaxed_positions_A": [[2.94, 7.05, 6.61], [5.88, 8.3, 8.4], [2.93, 4.54, 7.83], [5.88, 4.3, 8.22], [2.93, 1.88, 9.82], [2.94, 5.79, 10.37], [0.0, 4.16, 12.1], [2.94, 0.0, 12.1], [0.0, 0.0, 12.1], [2.94, 6.24, 14.18], [2.94, 2.08, 14.18], [0.0, 0.0, 16.26], [2.94, 4.16, 16.26], [0.0, 4.16, 16.26], [2.94, 2.08, 18.33], [2.94, 6.24, 18.33], [0.0, 4.16, 20.41], [2.94, 0.0, 20.41], [0.0, 0.0, 20.41], [2.92, 5.84, 22.07], [2.92, 1.32, 23.26], [5.73, 7.35, 23.75], [3.33, 3.87, 25.13], [0.31, 3.92, 24.54], [2.85, 6.63, 26.4], [2.03, 0.91, 47.11], [4.97, 2.99, 46.94], [4.98, 0.91, 44.23], [2.03, 2.99, 44.3], [2.03, 0.91, 41.46], [4.97, 2.99, 41.46], [4.97, 0.91, 38.63], [2.03, 2.99, 38.63], [2.03, 0.91, 35.81], [4.97, 2.99, 35.81], [4.97, 0.91, 32.99], [2.03, 2.99, 32.99], [2.29, 1.18, 30.3], [5.44, 3.14, 29.95], [1.2, 1.23, 26.41], [4.04, 2.55, 27.5], [2.03, 5.07, 47.11], [4.97, 7.15, 46.94], [4.98, 5.07, 44.23], [2.03, 7.15, 44.3], [2.03, 5.07, 41.46], [4.97, 7.15, 41.46], [4.97, 5.07, 38.63], [2.03, 7.15, 38.63], [2.03, 5.07, 35.81], [4.97, 7.15, 35.81], [4.97, 5.07, 32.99], [2.03, 7.15, 32.99], [2.81, 5.23, 30.02], [0.17, 7.04, 30.72], [5.8, 5.57, 27.6], [5.08, 0.48, 28.91]], "largest_force_eV_per_A": 0.018}, "notes_on_the_results": {"warnings": ["CsPbBr₃'s bare levels, and so the dipole, are those of its partly filled plane, and may be far from a real surface's. So may the line-up, where the crystals hardly bond.", "The joined cell has rearranged, moving an atom of Cs in CsPbBr₃ by 1.3 Å and an atom of Au in RbAu by 3.8 Å, and another search could end elsewhere.", "In the joined cell, through much of the slab of CsPbBr₃, some distances between neighbours have changed by about 0.6 Å beyond any strain, so it may no longer have the structure that is named.", "The comparison with measurements had no search of the whole zone, and took every spin–orbit shift from r²SCAN, so it doesn't test how the edges of CsPbBr₃ are found here."], "why_null": "Values of valence_offset_eV, conduction_offset_eV, interface_dipole_eV and alignment that aren't known to be sound are left out."}, "run_times": ["structure search with the learned potential PET-MAD and D3 (57 atoms): 112 s on 16 vCPUs (AMD EPYC).", "r²SCAN+rVV10 potentials and edges of a bulk crystal in our DFT code, 2 runs (2 to 5 atoms): 3 to 4 s each on 16 vCPUs (AMD EPYC).", "HSE06 band edges of a bulk crystal in our DFT code, 2 runs (2 to 5 atoms): 4 to 9 s each on 16 vCPUs (AMD EPYC).", "r²SCAN+rVV10 relaxation of a slab in our DFT code, 3 runs (25 to 57 atoms): 34 to 190 s each on 16 vCPUs (Intel Xeon).", "r²SCAN+rVV10 single point of a slab in our DFT code, 3 runs (25 to 57 atoms): 34 to 125 s each on 16 vCPUs (Intel Xeon).", "HSE06 band edges of CsPbBr₃, at listed points and over the zone, in our DFT code (5 atoms): 12 s on 16 vCPUs (Intel Xeon).", "HSE06 band edges of CsPbBr₃ over the zone, without and with spin–orbit coupling, each started from r²SCAN, in our DFT code (5 atoms): 129 s on 16 vCPUs (Intel Xeon).", "HSE06 band edges of RbAu, at listed points and over the zone, in our DFT code (2 atoms): 9 s on 16 vCPUs (Intel Xeon)."]}